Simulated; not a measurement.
{"series": "Wet etching by OH⁻, with 3 further water molecules: Ge–SiH₃, with OH or SiH₃ on the centre", "what_changes": "the number of SiH₃ groups on the centre", "about": "These values are gathered from the members' own records, and the series may have further members that aren't given here. A pair of members is compared in the methods that have both. The methods disagree on it if two put it in opposite orders, each by more than any stated margin, and it's otherwise too close to tell if one is within that margin. Signs are counted likewise. A percentage is null where the mean size is within the margin. Agreement between methods doesn't show that they're right.", "quantities": [{"quantity": "the free-energy barrier at 25 °C, in kJ/mol, as the largest rise from the separate reactants, their complex or an intermediate", "methods_and_checks": ["Each cluster is a free molecule, whose name gives the bond that breaks after a dash, or as atoms 1 and 2 of its SMILES, and one step's rate isn't a film's etch rate. The functionals' values are def2-TZVPD single points by PySCF 2.15.1, in SMD water unless another continuum is named, on B3LYP-D4's structures, which a learned potential proposed, and with B3LYP-D4's vibrations. Any CCSD(T) is Psi4 1.11's DLPNO, with MP2's correction to the basis limit and ωB97M-V's solvation. The separate reactants are the cluster alone, and the etchant with its waters, each at 1 mol/L but for water, which is pure. Every method's barrier is along the path whose top is the lowest found by ωB97M-V, though it may start from a minimum beside that path, and every method's highest free energy is on that same path, which needn't be the lowest by the other methods. These calculations missed their check against measurements. ωB97M-V's barriers are 13 kJ/mol (17%) off on average for molecules in water, and order 49 of 53 clearly different pairs rightly, but its differences are about as far off as the measured ones are large. Against films' etch rates it's 27 kJ/mol (30%) off for Si, Ge and their compounds, and 44 (54%) too low for metals' oxides. It orders only 24 of 35 clear pairs of films rightly, and wrongly makes nitride faster than silica in dilute HF, and Ge slower than Si in H₂O₂.", "Water's own path also runs in such a bath, so a barrier above water's doesn't mean that this etchant slows the step."], "members": [{"member": "Ge(OH)₃–SiH₃", "note": "Associative.", "ωB97M-V": 80.9, "PBE0-D3(BJ)": 78.0, "r²SCAN-D4": 78.2, "LC-ωPBE-D3(BJ)": 94.6, "CCSD(T)": 86.6, "ωB97M-V in C-PCM": 70.6}, {"member": "Ge(SiH₃)(OH)₂–SiH₃", "note": "Associative.", "ωB97M-V": 77.1, "PBE0-D3(BJ)": 74.6, "r²SCAN-D4": 71.3, "LC-ωPBE-D3(BJ)": 89.6, "CCSD(T)": 81.8, "ωB97M-V in C-PCM": 67.3}, {"member": "Ge(SiH₃)₂(OH)–SiH₃", "note": "Direct.", "ωB97M-V": 87.4, "PBE0-D3(BJ)": 92.4, "r²SCAN-D4": 90.1, "LC-ωPBE-D3(BJ)": 105.9, "ωB97M-V in C-PCM": 84.3}, {"member": "Ge(SiH₃)₃–SiH₃", "note": "Direct.", "ωB97M-V": 133.6, "PBE0-D3(BJ)": 130.7, "r²SCAN-D4": 123.7, "LC-ωPBE-D3(BJ)": 145.6, "ωB97M-V in C-PCM": 130.2}], "agreement": {"margin": 4.0, "all methods": {"on_each_member's_sign": {"agree": 4, "disagree": 0}, "on_each_pair's_order": {"agree": 5, "disagree": 0, "too_close_to_tell": 1}}, "PBE0-D3(BJ) against ωB97M-V": {"on_each_member's_sign": {"agree": 4, "disagree": 0}, "on_each_pair's_order": {"agree": 5, "disagree": 0, "too_close_to_tell": 1}, "mean_difference": -0.825, "mean_absolute_difference_as_percent_of_the_mean_size": 3.5, "mean_absolute_difference_in_changes_between_members_as_percent_of_their_mean_size": 13.7}, "r²SCAN-D4 against ωB97M-V": {"on_each_member's_sign": {"agree": 4, "disagree": 0}, "on_each_pair's_order": {"agree": 5, "disagree": 0, "too_close_to_tell": 1}, "mean_difference": -3.93, "mean_absolute_difference_as_percent_of_the_mean_size": 5.6, "mean_absolute_difference_in_changes_between_members_as_percent_of_their_mean_size": 23.2}, "LC-ωPBE-D3(BJ) against ωB97M-V": {"on_each_member's_sign": {"agree": 4, "disagree": 0}, "on_each_pair's_order": {"agree": 5, "disagree": 0, "too_close_to_tell": 1}, "mean_difference": 14.2, "mean_absolute_difference_as_percent_of_the_mean_size": 15.0, "mean_absolute_difference_in_changes_between_members_as_percent_of_their_mean_size": 11.8}, "ωB97M-V in C-PCM against ωB97M-V": {"on_each_member's_sign": {"agree": 4, "disagree": 0}, "on_each_pair's_order": {"agree": 5, "disagree": 0, "too_close_to_tell": 1}, "mean_difference": -6.65, "mean_absolute_difference_as_percent_of_the_mean_size": 7.0, "mean_absolute_difference_in_changes_between_members_as_percent_of_their_mean_size": 15.9}, "CCSD(T) against ωB97M-V": {"on_each_member's_sign": {"agree": 2, "disagree": 0}, "on_each_pair's_order": {"agree": 0, "disagree": 0, "too_close_to_tell": 1}, "mean_difference": 5.2, "mean_absolute_difference_as_percent_of_the_mean_size": 6.6, "mean_absolute_difference_in_changes_between_members_as_percent_of_their_mean_size": null}}}, {"quantity": "the path's highest free energy above the separate reactants at 25 °C, in kJ/mol", "methods_and_checks": ["Each cluster is a free molecule, whose name gives the bond that breaks after a dash, or as atoms 1 and 2 of its SMILES, and one step's rate isn't a film's etch rate. The functionals' values are def2-TZVPD single points by PySCF 2.15.1, in SMD water unless another continuum is named, on B3LYP-D4's structures, which a learned potential proposed, and with B3LYP-D4's vibrations. Any CCSD(T) is Psi4 1.11's DLPNO, with MP2's correction to the basis limit and ωB97M-V's solvation. The separate reactants are the cluster alone, and the etchant with its waters, each at 1 mol/L but for water, which is pure. Every method's barrier is along the path whose top is the lowest found by ωB97M-V, though it may start from a minimum beside that path, and every method's highest free energy is on that same path, which needn't be the lowest by the other methods. These calculations missed their check against measurements. ωB97M-V's barriers are 13 kJ/mol (17%) off on average for molecules in water, and order 49 of 53 clearly different pairs rightly, but its differences are about as far off as the measured ones are large. Against films' etch rates it's 27 kJ/mol (30%) off for Si, Ge and their compounds, and 44 (54%) too low for metals' oxides. It orders only 24 of 35 clear pairs of films rightly, and wrongly makes nitride faster than silica in dilute HF, and Ge slower than Si in H₂O₂.", "Water's own path also runs in such a bath, so a barrier above water's doesn't mean that this etchant slows the step."], "members": [{"member": "Ge(OH)₃–SiH₃", "ωB97M-V": 80.9, "PBE0-D3(BJ)": 78.0, "r²SCAN-D4": 77.4, "LC-ωPBE-D3(BJ)": 94.6, "CCSD(T)": 86.6, "ωB97M-V in C-PCM": 70.6}, {"member": "Ge(SiH₃)(OH)₂–SiH₃", "ωB97M-V": 77.1, "PBE0-D3(BJ)": 74.6, "r²SCAN-D4": 71.3, "LC-ωPBE-D3(BJ)": 89.6, "CCSD(T)": 81.8, "ωB97M-V in C-PCM": 67.3}, {"member": "Ge(SiH₃)₂(OH)–SiH₃", "ωB97M-V": 87.4, "PBE0-D3(BJ)": 92.4, "r²SCAN-D4": 90.1, "LC-ωPBE-D3(BJ)": 105.9, "ωB97M-V in C-PCM": 84.3}, {"member": "Ge(SiH₃)₃–SiH₃", "ωB97M-V": 133.6, "PBE0-D3(BJ)": 130.7, "r²SCAN-D4": 123.7, "LC-ωPBE-D3(BJ)": 145.6, "ωB97M-V in C-PCM": 130.2}], "agreement": {"margin": 4.0, "all methods": {"on_each_member's_sign": {"agree": 4, "disagree": 0}, "on_each_pair's_order": {"agree": 5, "disagree": 0, "too_close_to_tell": 1}}, "PBE0-D3(BJ) against ωB97M-V": {"on_each_member's_sign": {"agree": 4, "disagree": 0}, "on_each_pair's_order": {"agree": 5, "disagree": 0, "too_close_to_tell": 1}, "mean_difference": -0.825, "mean_absolute_difference_as_percent_of_the_mean_size": 3.5, "mean_absolute_difference_in_changes_between_members_as_percent_of_their_mean_size": 13.7}, "r²SCAN-D4 against ωB97M-V": {"on_each_member's_sign": {"agree": 4, "disagree": 0}, "on_each_pair's_order": {"agree": 5, "disagree": 0, "too_close_to_tell": 1}, "mean_difference": -4.12, "mean_absolute_difference_as_percent_of_the_mean_size": 5.8, "mean_absolute_difference_in_changes_between_members_as_percent_of_their_mean_size": 22.8}, "LC-ωPBE-D3(BJ) against ωB97M-V": {"on_each_member's_sign": {"agree": 4, "disagree": 0}, "on_each_pair's_order": {"agree": 5, "disagree": 0, "too_close_to_tell": 1}, "mean_difference": 14.2, "mean_absolute_difference_as_percent_of_the_mean_size": 15.0, "mean_absolute_difference_in_changes_between_members_as_percent_of_their_mean_size": 11.8}, "ωB97M-V in C-PCM against ωB97M-V": {"on_each_member's_sign": {"agree": 4, "disagree": 0}, "on_each_pair's_order": {"agree": 5, "disagree": 0, "too_close_to_tell": 1}, "mean_difference": -6.65, "mean_absolute_difference_as_percent_of_the_mean_size": 7.0, "mean_absolute_difference_in_changes_between_members_as_percent_of_their_mean_size": 15.9}, "CCSD(T) against ωB97M-V": {"on_each_member's_sign": {"agree": 2, "disagree": 0}, "on_each_pair's_order": {"agree": 0, "disagree": 0, "too_close_to_tell": 1}, "mean_difference": 5.2, "mean_absolute_difference_as_percent_of_the_mean_size": 6.6, "mean_absolute_difference_in_changes_between_members_as_percent_of_their_mean_size": null}}}]}